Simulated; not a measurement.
{"film": "amorphous In–Ga–Zn oxide (In:Ga:Zn = 1:2:1)", "defect": "an added N₂ molecule", "series": "N₂ molecules in amorphous In–Ga–Zn oxide (In:Ga:Zn = 1:2:1), from site to site", "method": "Plane-wave PAW DFT in our DFT code, at the one k-point (¼, ¼, ¼) and at the film's own fixed lattice. r²SCAN found the structures, with the middle of a smooth cutoff at 330 eV in the searches and then at 540 eV. HSE06, DD-PBE0 and HISS are single points at those structures, at 510 eV. DD-PBE0 has 1/ε∞ = 0.287 of exact exchange, by the film's calculated ε∞, and HISS is a double range-separated hybrid. An even number of electrons was relaxed without spin, and then tested for a lower magnetic state in r²SCAN, but not in the hybrids. \"HSE06, relaxed\" is no single point, but has each structure converged again in HSE06. At each charge DFT relaxed starting structures about the site. Where a first round of those gave a form of the wanted sort, with an even number of electrons, a learned potential proposed more. The lowest form of that sort was taken, which needn't be the lowest in the cell. Where hops were searched, it then settled, step by step, into any lower minimum that it reaches with its charge kept, either over less than 0.2 eV or, if that minimum is no hop away, by a way no higher than its lowest hop. The film wasn't annealed about it. Only whole, neutral N₂ was searched. The first starts lay within about 3.5 Å of the chosen O, and were followed wherever they relaxed to. No dispersion correction was added, which would lower a molecule's energy in the film. Its turning and rattling are treated as harmonic vibrations, which is crude in a wide void. A formation energy counts from the free molecule at rest. The edges are from a 2×2×2 mesh through Γ. Electrons that spread over more than a quarter of the atoms are the band's, and give no value. Atoms' charges and spins, lengths and harmonic wavenumbers are r²SCAN's, the last with all but the defect's own atoms held. A free energy adds the ideal gases, those atoms' modes and an O₂'s spin states, less the chosen O's three modes for each O of the film that those atoms include or replace, and no other change in the film's vibrations or edges. To see whether the glass itself had relaxed, each of r²SCAN's forms was undone and relaxed, which can miss a gain. A form one hop away wasn't, and may include one. It's the end of a hop that was recorded, and others may end lower. In, Ga and Zn count as bonded to O, F or N within 2.65, 2.35 and 2.5 Å, and to Cl within 0.35 more. Two anions are bonded within 2.1 Å, or 2.3 with Cl. A metal's count of O leaves out an added O₂. Its bond to O is broken or made if it passes that length by 0.15 Å on both sides. Coordinates are in Å from the middle of the defect's anions, or from the O that has most of a lone hole, as are a form's distances to the chosen site and to other forms. The film's change leaves out any atom that is added or taken out, with its bonds.", "film's_making": "The film is modelled by 8 cubic, periodic and stoichiometric cells of 171 atoms, with no surface and no hydrogen of their own. A learned potential cooled each from a melt, at 10 K/ps from 1,900 to 700 K, at no pressure. r²SCAN relaxed the cells to zero pressure, though a cube keeps a shear stress of about 1 GPa, and aged them: it put a vacancy (neutral, and +2) or a proton at each O, or a hydride beside each metal atom, relaxed, undid that and relaxed again, and kept any form that was over 0.04 eV lower with no O–O or metal–metal bond. A wider search can still find lower ones. A sputtered or ALD film isn't made so, and its structure may differ.", "known_errors": "At 30 sites of ten such defects in three compositions, r²SCAN's search was repeated with up to twice the starts and other random shakes. Of their 55 forms, 51 kept their energy within 0.05 eV. The other four differed by 0.3 to 0.5 eV (20 to 35% of r²SCAN's mean gap), two each way, so a search can miss a lower form. In cells four times as large, relaxed again in r²SCAN at the lower cutoff and with no new search, 55 formation energies moved by 0.13 eV, and 39 levels by 0.12 (root mean squares; both about 9% of that gap). Those of charged added O, of two holes and of two trapped electrons moved by up to 0.5. At the same structures, 16 r²SCAN levels differed in VASP by 0.04 eV, and 47 formation energies by 0.08 (root mean squares; 3 and 6% of that gap).", "lab_check": "No energy or level of this defect in an amorphous film was compared with a measurement, so those and their trends with composition are unchecked.", "cell": {"atoms": "In18 Ga36 Zn18 O99", "side_Å": 12.83, "film's_density_g/cm³": 5.66}, "site": "cell 3, site 139, an O that was chosen beside its cell's widest void", "cell's_gap_eV": {"r²SCAN": 1.67, "HSE06": 2.81, "DD-PBE0": 3.88, "HISS": 3.77, "HSE06, relaxed": 2.84}, "charges": [{"charge": "0", "starting_structures": "36", "it_is": "an N₂ molecule", "bonds": ["N–N at 1.094 Å"], "its_anions": [{"atom": "N", "its_metals_(and_how_many_O_each_has)": "none", "Bader_charge_e": -0.05}, {"atom": "N", "its_metals_(and_how_many_O_each_has)": "none", "Bader_charge_e": -0.03}], "from_the_chosen_site_Å": 7.22, "film's_change": {"furthest_move": "O by 1.51 Å", "move_over_0.5_Å": "3 O, 1 Ga and 1 Zn", "bonds_broken": "2 In–O, 1 Ga–O and 1 Zn–O", "bonds_made": "1 In–O, 2 Ga–O and 2 Zn–O"}, "atoms_within_3.5_Å_xyz": "N -0.28 0.08 -0.46; N 0.28 -0.08 0.46; O -1.96 2.01 0.01; O -1.46 -2.41 -0.28; O 1.58 -0.22 -2.35; O 0.95 2.35 1.31; Zn -1.24 -2.05 1.65; O 1.95 -2.30 -0.10; Ga 1.49 -1.98 -1.84; Ga -3.00 0.66 0.80; O -2.43 -0.51 2.06; O 0.28 2.56 -2.05; O 3.38 0.19 -0.07; In -1.79 2.05 -2.08; Ga 2.92 -1.38 1.15; Zn 0.78 3.36 -0.32", "its_own_atoms'_wavenumbers_cm⁻¹": [2392, 255, 211, 184, 161, 127], "formation_energy_eV": {"r²SCAN": 1.1, "HSE06": 1.41, "DD-PBE0": 1.33, "HISS": 1.16, "HSE06, relaxed": 1.42}, "to_add_for_a_free_energy_eV": {"against": "1 bar of N₂"}}], "notes": ["At charge 0, the film doesn't go back once the defect is undone, but in r²SCAN stays 0.53 eV over where it began."], "note_on_the_runs": "A run of rough relaxations has up to four, with the time of all and the steps of the longest.", "run_times": ["rough r²SCAN relaxations of a search, in our DFT code, 11 runs (171 to 173 atoms): 126 to 1,211 s each on 4 vCPUs (AMD EPYC, Intel Xeon).", "relaxations with a learned potential, and not DFT (173 atoms): 5 s on one shared H100.", "r²SCAN relaxation and single point, in our DFT code, 2 runs (171 to 173 atoms): 162 to 205 s each on 8 vCPUs (AMD EPYC, Intel Xeon).", "single points in HSE06, DD-PBE0, HISS, with the search for lower states, in our DFT code (173 atoms): 56 s on one H100.", "HSE06 relaxation and single point, in our DFT code (173 atoms): 22 s on one H100.", "r²SCAN force constants by finite differences, in our DFT code, 2 runs (171 to 173 atoms): 384 to 726 s each on 8 vCPUs (Intel Xeon).", "the molecule N₂ in each method, with its modes, in our DFT code (2 atoms): 206 s on 8 vCPUs (AMD EPYC).", "rough r²SCAN relaxations of a search, in our DFT code (171 atoms): 50 s on 8 vCPUs (AMD EPYC).", "r²SCAN relaxation and single point, in our DFT code (171 atoms): 15 s on one H200.", "single points in HSE06, DD-PBE0, HISS, with the search for lower states, in our DFT code (171 atoms): 42 s on one H200.", "HSE06 relaxation and single point, in our DFT code (171 atoms): 29 s on one H200.", "single points in r²SCAN, HSE06, DD-PBE0, HISS, with the search for lower states, in our DFT code (171 atoms): 118 s on one H200.", "single points in HSE06, with the search for lower states, in our DFT code (171 atoms): 37 s on one H200."]}